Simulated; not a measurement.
{"material": "Im-3m Nb(100) on R-3m CuAlO₂(01-12)", "family": "metals on semiconductors and insulators", "design": {"substrate": "CuAlO2", "film": "Nb", "fit": 1}, "method": "One abrupt interface between two stoichiometric slabs in vacuum, at 0 K, with the film strained to the substrate. Indices are on the axes of each space group's standard setting. Each crystal was relaxed beforehand in r²SCAN+rVV10 in VASP. The learned potential PET-MAD ranked its faces and endings, and with D3 chose the arrangement, and but for magnetic metals and some other magnets set the film's thinning and inner displacements and each slab's far face, which DFT holds as they are. r²SCAN+rVV10 in our DFT code (PAW, 480 eV, dipole correction) relaxed up to 6 Å on each side of the interface, and the same atoms of each slab alone, for up to three pairs of endings. The values are those of the pair with the highest work of separation less the cost of its two cuts, which is the potential's less what the bare slabs gain in DFT. Band edges are those of the unstrained bulk crystals in HSE06, plus any spin–orbit shift from r²SCAN in VASP, lined up by the atoms' potentials in each slab's middle, and followed to the interface along any field there.", "check_against_measurements": {"summary": "The barriers were compared with published measurements on 249 pairs, whatever face was measured and with a pair's two barriers related by its measured gap, and were 0.45 eV off for electrons and 0.53 for holes (root mean square), with the largest misses on wide gaps. Their differences between two substrates under one metal beat predicting none, though for electrons only narrowly without the gaps of over 5 eV, but those between two metals on one substrate didn't: they were 0.44 eV off against 0.38, though 70% of those measured at 0.2 eV or more had the right sign. The works were compared with those of 62 pairs, mostly from liquid drops on ceramics or glass and then raised by 28% (the median by which the solid metals' calculated surface energies exceed their liquids' measured surface tensions), and were 0.76 J/m² too high on average, most of all on nitrides, SiC and diamond, and their differences were worse than predicting none (1.04 against 0.54 J/m²). The dipole is unchecked. Where two metals' barriers were calculated to differ by 0.65 eV or more, the measured difference was typically a third of that, so a ranking of metals is the calculation's, and may not hold in real contacts. The 25 electron barriers that were calculated at 0.6 eV or less, with 1.5 eV or more for holes, were 0.5 eV too low on average. About a fifth of the library was added after this comparison: most of its magnets, ordered alloys and semimetals, every crystal of over 24 atoms, and those with Pr, Nd or a noble gas. Eleven electron barriers with those metals, seven of them Cr's, were then 0.77 eV off, or 0.43 without Cr on BN, which was 2.2 eV too low. Three more were stopped unfinished.", "properties": {"electron barrier": {"bar": "missed, with an error in a change of substrate of 0.63 eV, against a bar of 0.40 and 1.31 for predicting no change", "least_change_taken_as_resolved": "0.65 eV"}, "hole barrier": {"bar": "missed, with an error in a change of substrate of 0.80 eV, against a bar of 0.40 and 1.71 for predicting no change", "least_change_taken_as_resolved": "0.8 eV"}}, "failed": {"a barrier's change between two metals on one substrate": "an error of 0.44 eV, against a bar of 0.40 and 0.38 for predicting no change", "work of separation": "an error in a change of 1.04 J/m², against a bar of 0.45 and 0.54 for predicting no change"}}, "known_limit": "Against measurements of liquid metals on crystals with a gap, this method's works of separation did worse than predicting no change. They are those of ideal, clean faces, and can be many times the measured ones, above all on diamond, SiC and nitrides. Our DFT code often warns that a k-mesh, which is shifted off Γ, lacks the crystal's symmetry. For 107 bulk crystals with that warning, the HSE06 gaps were within 0.1 eV of VASP's. Its effect on the slabs is untested.", "warnings": ["Nothing tests how far the two crystals would react in time, or whether this interface could be grown. Other faces, endings or oxygen contents can give very different values."], "caution": "Some of these results are doubtful; see the notes after them.", "substrate": {"formula": "CuAlO2", "space_group": "R-3m", "lattice_lengths_A": [2.834, 2.834, 16.945], "face": "(01-12)", "cells_in_the_ending": 1, "outer_planes_before_relaxing": "O, CuAl at 0.5 Å, O at 1.0 Å, O at 2.4 Å", "on_the_relaxed_bare_face": "each element's outermost atom lies at a depth of 0.0 Å for O, 0.5 Å for Cu and 0.6 Å for Al", "hse06_gap_eV": 3.5, "r2scan_rvv10_gap_without_spin_orbit_coupling_eV": 2.24, "spin_orbit_coupling_included": true, "bare_ionisation_energy_eV": 5.93, "bare_electron_affinity_eV": 2.43}, "film": {"formula": "Nb", "space_group": "Im-3m", "lattice_lengths_A": [3.294, 3.294, 3.294], "face": "(100)", "cells_in_the_ending": 1, "outer_planes_before_relaxing": "Nb, Nb at 1.6 Å", "note": "The lattice lengths are the unstrained crystal's, and the bare levels the strained film's.", "bare_work_function_eV": 3.82}, "fit": "8 cells of Nb(100) on 5 of CuAlO₂(01-12), with [001] along [20-2-1], in 83.3 Å² and 216 atoms; the film is strained by −0.2% and −3.8% in the plane and +2.6% along its normal", "values": {"electron_barrier_eV": 1.16, "hole_barrier_eV": 2.33, "work_of_separation_J_per_m2": 1.78, "shortest_distance_across_A": 2.06, "interface_dipole_eV": 0.22}, "standard_errors": {}, "definitions": {"electron_barrier_eV": "The substrate's conduction edge less the Fermi level.", "hole_barrier_eV": "The Fermi level less the substrate's valence edge.", "work_of_separation_J_per_m2": "The energy to part the interface into two relaxed slabs, with the film still strained.", "shortest_distance_across_A": "The shortest distance between an atom of the substrate and one of the film.", "interface_dipole_eV": "How far joining raises the film's levels against the substrate's, from where a common vacuum level puts them."}, "search": ["the learned potential PET-MAD, with D3's dispersion, relaxed 32 placings, and has a work of separation of 1.99 J/m² for this one", "CuAlO₂ ends, before relaxing and in one cell of its face, in O, CuAl at 0.5 Å, O at 1.0 Å, O at 2.4 Å"], "other_endings": [], "bonding": "shortest distance across 2.06 Å (Nb–O, the film's atom first); contacts within 1.17 times their covalent radii and 0.7 Å of both atoms' shortest: Nb–O 7.2 per nm² at 2.06–2.59 Å, Nb–Cu 14.4 per nm² at 2.59–3.13 Å, Nb–Al 3.6 per nm² at 2.87–3.27 Å", "structure": {"cell_A": [[2.834, 5.881, 0.0], [-11.337, 5.881, 0.0], [0.0, 0.0, 43.2]], "symbols": "O Cu Al O O Cu Al O O Cu Al O O Cu Al O O Cu Al O O Cu Al O O Cu Al O O Cu Al O O Cu Al O O Cu Al O O Cu Al O O Cu Al O O Cu Al O O Cu Al O O Cu Al O O Cu Al O O Cu Al O O Cu Al O O Cu Al O O Cu Al O O Cu Al O O Cu Al O O Cu Al O O Cu Al O O Cu Al O O Cu Al O O Cu Al O O Cu Al O O Cu Al O O Cu Al O O Cu Al O O Cu Al O O Cu Al O O Cu Al O O Cu Al O O Cu Al O O Cu Al O O Cu Al O O Cu Al O O Cu Al O Nb Nb Nb Nb Nb Nb Nb Nb Nb Nb Nb Nb Nb Nb Nb Nb Nb Nb Nb Nb Nb Nb Nb Nb Nb Nb Nb Nb Nb Nb Nb Nb Nb Nb Nb Nb Nb Nb Nb Nb Nb Nb Nb Nb Nb Nb Nb Nb Nb Nb Nb Nb Nb Nb Nb Nb", "substrate_atoms": 160, "positions_from_the_learned_potential_A": [[-7.09, 8.7, 6.87], [-7.09, 6.91, 7.36], [-8.5, 9.67, 7.44], [-7.09, 10.97, 7.78], [-8.5, 9.42, 9.27], [-8.5, 7.63, 9.74], [-7.09, 10.59, 9.71], [-8.5, 11.73, 10.22], [-7.09, 10.14, 11.57], [-7.09, 8.35, 12.08], [-8.5, 11.29, 12.08], [-7.09, 6.56, 12.59], [-8.5, 10.82, 13.91], [-8.5, 9.03, 14.43], [-7.09, 6.09, 14.43], [-8.5, 7.24, 14.95], [-9.92, 5.62, 16.27], [-7.09, 9.71, 16.79], [-8.5, 6.77, 16.79], [-7.09, 7.92, 17.31], [-8.5, 6.3, 18.63], [-8.5, 10.4, 19.15], [-7.09, 7.45, 19.15], [-8.5, 8.61, 19.68], [-7.08, 7.0, 21.02], [-9.94, 5.21, 21.45], [-8.49, 8.13, 21.52], [-7.1, 9.33, 22.01], [-8.5, 7.75, 23.41], [-9.2, 6.36, 25.04], [-7.11, 8.96, 23.85], [-8.57, 10.08, 24.38], [-4.25, 8.7, 6.87], [-4.25, 6.91, 7.36], [-5.67, 9.67, 7.44], [-7.09, 5.09, 7.78], [-5.67, 9.42, 9.27], [-5.67, 7.63, 9.74], [-7.09, 4.71, 9.71], [-8.5, 5.85, 10.22], [-7.09, 4.25, 11.57], [-4.25, 8.35, 12.08], [-8.5, 5.41, 12.08], [-4.25, 6.56, 12.59], [-8.5, 4.94, 13.91], [-5.67, 9.03, 14.43], [-4.25, 6.09, 14.43], [-5.67, 7.24, 14.95], [-7.09, 5.62, 16.27], [-7.09, 3.83, 16.79], [-5.67, 6.77, 16.79], [-4.25, 7.92, 17.31], [-5.67, 6.3, 18.63], [-8.5, 4.51, 19.15], [-4.25, 7.45, 19.15], [-5.66, 8.61, 19.68], [-4.25, 7.0, 21.04], [-7.04, 5.22, 21.46], [-5.67, 8.17, 21.51], [-4.23, 9.34, 22.03], [-5.68, 7.78, 23.37], [-5.63, 6.0, 23.86], [-4.26, 9.0, 23.86], [-5.7, 10.09, 24.35], [-4.25, 2.82, 6.87], [-1.42, 6.91, 7.36], [-5.67, 3.79, 7.44], [-4.25, 5.09, 7.78], [-5.67, 3.54, 9.27], [-2.83, 7.63, 9.74], [-4.25, 4.71, 9.71], [-5.67, 5.85, 10.22], [-4.25, 4.25, 11.57], [-4.25, 2.47, 12.08], [-5.67, 5.41, 12.08], [-1.42, 6.56, 12.59], [-5.67, 4.94, 13.91], [-5.67, 3.15, 14.43], [-1.42, 6.09, 14.43], [-2.83, 7.24, 14.95], [-4.25, 5.62, 16.27], [-4.25, 3.83, 16.79], [-2.83, 6.77, 16.79], [-1.42, 7.92, 17.31], [-2.83, 6.3, 18.63], [-5.67, 4.51, 19.15], [-1.42, 7.45, 19.15], [-2.83, 8.6, 19.7], [-1.43, 6.99, 21.04], [-4.26, 5.2, 21.51], [-2.83, 8.14, 21.56], [-4.23, 3.41, 22.07], [-2.85, 7.78, 23.52], [-2.5, 6.19, 24.96], [-4.21, 3.02, 23.91], [-5.56, 4.22, 24.47], [-9.92, 8.7, 6.87], [-9.92, 6.91, 7.36], [-0.0, 3.79, 7.44], [1.42, 5.09, 7.78], [-0.0, 3.54, 9.27], [0.0, 1.75, 9.74], [1.42, 4.71, 9.71], [-0.0, 5.85, 10.22], [1.42, 4.25, 11.57], [-9.92, 8.35, 12.08], [0.0, 5.41, 12.08], [-9.92, 6.56, 12.59], [0.0, 4.94, 13.91], [-0.0, 3.15, 14.43], [-9.92, 6.09, 14.43], [-0.0, 1.36, 14.95], [1.42, 5.62, 16.27], [1.42, 3.83, 16.79], [0.0, 0.89, 16.79], [-9.92, 7.92, 17.31], [-0.0, 0.42, 18.63], [-0.0, 4.51, 19.15], [-9.92, 7.45, 19.15], [-0.0, 2.73, 19.66], [-9.91, 7.0, 21.0], [1.41, 5.21, 21.48], [0.0, 2.27, 21.45], [1.41, 3.44, 21.99], [0.01, 1.81, 23.28], [2.75, 5.92, 23.72], [1.44, 3.02, 23.79], [-0.03, 3.93, 24.49], [-1.42, 2.82, 6.87], [-1.42, 1.03, 7.36], [-2.83, 3.79, 7.44], [-1.42, 5.09, 7.78], [-2.84, 3.54, 9.27], [-2.83, 1.75, 9.74], [-1.42, 4.71, 9.71], [-2.83, 5.85, 10.22], [-1.42, 4.25, 11.57], [-1.42, 2.47, 12.08], [-2.83, 5.41, 12.08], [1.42, 6.56, 12.59], [-2.83, 4.94, 13.91], [-2.83, 3.15, 14.43], [1.42, 6.09, 14.43], [0.0, 7.24, 14.95], [-1.42, 5.62, 16.27], [-1.42, 3.83, 16.79], [0.0, 6.77, 16.79], [-1.42, 2.04, 17.31], [-0.0, 6.3, 18.63], [-2.83, 4.51, 19.15], [-1.42, 1.57, 19.15], [-2.84, 2.72, 19.68], [-1.43, 1.11, 20.99], [-1.42, 5.2, 21.49], [-2.85, 2.25, 21.49], [-1.43, 3.41, 21.99], [-2.83, 1.74, 23.4], [0.02, 5.78, 23.93], [-1.41, 2.93, 23.77], [-2.74, 4.04, 24.41], [-7.36, 6.8, 36.33], [-6.65, 4.6, 34.8], [-5.94, 9.74, 33.12], [-6.65, 4.6, 31.42], [-5.95, 9.81, 29.75], [-6.66, 4.61, 28.11], [-5.78, 9.76, 26.37], [-4.53, 5.33, 36.33], [-3.82, 3.13, 34.8], [-3.11, 8.27, 33.12], [-3.82, 3.13, 31.42], [-3.09, 8.22, 29.75], [-3.87, 3.09, 27.96], [-3.31, 8.12, 26.5], [-1.7, 3.85, 36.33], [-0.98, 1.66, 34.8], [-0.27, 6.8, 33.12], [-0.98, 1.66, 31.42], [-0.28, 6.81, 29.75], [-1.02, 1.65, 28.17], [-0.06, 6.87, 26.47], [1.14, 2.38, 36.33], [-9.49, 6.07, 34.8], [2.56, 5.33, 33.12], [-9.49, 6.07, 31.42], [-8.74, 11.15, 29.73], [-9.48, 6.1, 27.92], [-8.76, 11.03, 26.34], [-5.95, 9.74, 36.33], [-5.24, 7.54, 34.8], [-7.36, 6.8, 33.12], [-5.24, 7.54, 31.42], [-7.4, 6.85, 29.74], [-5.23, 7.51, 28.21], [-7.06, 7.03, 26.48], [-3.11, 8.27, 36.33], [-2.4, 6.07, 34.8], [-4.53, 5.33, 33.12], [-2.4, 6.07, 31.42], [-4.53, 5.27, 29.75], [-2.42, 6.06, 27.96], [-4.81, 5.15, 26.31], [-0.28, 6.8, 36.33], [0.43, 4.6, 34.8], [-1.69, 3.86, 33.12], [0.43, 4.6, 31.42], [-1.73, 3.93, 29.73], [0.43, 4.62, 28.08], [-1.78, 3.99, 26.33], [2.56, 5.33, 36.33], [-8.07, 9.01, 34.8], [1.14, 2.39, 33.12], [-8.07, 9.01, 31.42], [1.12, 2.37, 29.72], [-8.1, 9.0, 27.99], [0.64, 2.36, 26.43]], "relaxed_positions_A": [[-7.09, 8.7, 6.87], [-7.09, 6.91, 7.36], [-8.5, 9.67, 7.44], [-7.09, 10.97, 7.78], [-8.5, 9.42, 9.27], [-8.5, 7.63, 9.74], [-7.09, 10.59, 9.71], [-8.5, 11.73, 10.22], [-7.09, 10.14, 11.57], [-7.09, 8.35, 12.08], [-8.5, 11.29, 12.08], [-7.09, 6.56, 12.59], [-8.5, 10.82, 13.91], [-8.5, 9.03, 14.43], [-7.09, 6.09, 14.43], [-8.5, 7.24, 14.95], [-9.92, 5.62, 16.27], [-7.09, 9.71, 16.79], [-8.5, 6.77, 16.79], [-7.09, 7.92, 17.31], [-8.5, 6.3, 18.63], [-8.5, 10.4, 19.15], [-7.09, 7.45, 19.15], [-8.5, 8.61, 19.67], [-7.08, 7.0, 20.99], [-9.95, 5.21, 21.45], [-8.49, 8.12, 21.53], [-7.1, 9.33, 21.99], [-8.49, 7.72, 23.39], [-9.29, 6.35, 25.12], [-7.12, 8.93, 23.84], [-8.58, 10.04, 24.41], [-4.25, 8.7, 6.87], [-4.25, 6.91, 7.36], [-5.67, 9.67, 7.44], [-7.09, 5.09, 7.78], [-5.67, 9.42, 9.27], [-5.67, 7.63, 9.74], [-7.09, 4.71, 9.71], [-8.5, 5.85, 10.22], [-7.09, 4.25, 11.57], [-4.25, 8.35, 12.08], [-8.5, 5.41, 12.08], [-4.25, 6.56, 12.59], [-8.5, 4.94, 13.91], [-5.67, 9.03, 14.43], [-4.25, 6.09, 14.43], [-5.67, 7.24, 14.95], [-7.09, 5.62, 16.27], [-7.09, 3.83, 16.79], [-5.67, 6.77, 16.79], [-4.25, 7.92, 17.31], [-5.67, 6.3, 18.63], [-8.5, 4.51, 19.15], [-4.25, 7.45, 19.15], [-5.66, 8.61, 19.67], [-4.25, 6.99, 21.02], [-7.03, 5.22, 21.47], [-5.66, 8.17, 21.51], [-4.23, 9.34, 22.02], [-5.68, 7.77, 23.34], [-5.61, 5.99, 23.85], [-4.26, 8.99, 23.86], [-5.71, 10.09, 24.33], [-4.25, 2.82, 6.87], [-1.42, 6.91, 7.36], [-5.67, 3.79, 7.44], [-4.25, 5.09, 7.78], [-5.67, 3.54, 9.27], [-2.83, 7.63, 9.74], [-4.25, 4.71, 9.71], [-5.67, 5.85, 10.22], [-4.25, 4.25, 11.57], [-4.25, 2.47, 12.08], [-5.67, 5.41, 12.08], [-1.42, 6.56, 12.59], [-5.67, 4.94, 13.91], [-5.67, 3.15, 14.43], [-1.42, 6.09, 14.43], [-2.83, 7.24, 14.95], [-4.25, 5.62, 16.27], [-4.25, 3.83, 16.79], [-2.83, 6.77, 16.79], [-1.42, 7.92, 17.31], [-2.83, 6.3, 18.63], [-5.67, 4.51, 19.15], [-1.42, 7.45, 19.15], [-2.83, 8.61, 19.68], [-1.43, 6.98, 21.01], [-4.26, 5.19, 21.5], [-2.83, 8.13, 21.57], [-4.22, 3.41, 22.05], [-2.85, 7.76, 23.47], [-2.47, 6.19, 24.93], [-4.22, 2.97, 23.9], [-5.55, 4.2, 24.44], [-9.92, 8.7, 6.87], [-9.92, 6.91, 7.36], [-0.0, 3.79, 7.44], [1.42, 5.09, 7.78], [-0.0, 3.54, 9.27], [0.0, 1.75, 9.74], [1.42, 4.71, 9.71], [-0.0, 5.85, 10.22], [1.42, 4.25, 11.57], [-9.92, 8.35, 12.08], [0.0, 5.41, 12.08], [-9.92, 6.56, 12.59], [0.0, 4.94, 13.91], [0.0, 3.15, 14.43], [-9.92, 6.09, 14.43], [0.0, 1.36, 14.95], [1.42, 5.62, 16.27], [1.42, 3.83, 16.79], [0.0, 0.89, 16.79], [-9.92, 7.92, 17.31], [0.0, 0.42, 18.63], [0.0, 4.51, 19.15], [-9.92, 7.45, 19.15], [-0.0, 2.73, 19.65], [-9.91, 6.99, 20.98], [1.41, 5.2, 21.48], [0.0, 2.26, 21.46], [1.4, 3.42, 22.0], [-0.01, 1.76, 23.25], [2.76, 5.87, 23.71], [1.44, 2.95, 23.81], [-0.03, 3.85, 24.53], [-1.42, 2.82, 6.87], [-1.42, 1.03, 7.36], [-2.83, 3.79, 7.44], [-1.42, 5.09, 7.78], [-2.84, 3.54, 9.27], [-2.83, 1.75, 9.74], [-1.42, 4.71, 9.71], [-2.83, 5.85, 10.22], [-1.42, 4.25, 11.57], [-1.42, 2.47, 12.08], [-2.83, 5.41, 12.08], [1.42, 6.56, 12.59], [-2.83, 4.94, 13.91], [-2.83, 3.15, 14.43], [1.42, 6.09, 14.43], [0.0, 7.24, 14.95], [-1.42, 5.62, 16.27], [-1.42, 3.83, 16.79], [0.0, 6.77, 16.79], [-1.42, 2.04, 17.31], [0.0, 6.3, 18.63], [-2.83, 4.51, 19.15], [-1.42, 1.57, 19.15], [-2.84, 2.73, 19.67], [-1.42, 1.1, 20.97], [-1.42, 5.19, 21.48], [-2.85, 2.23, 21.5], [-1.43, 3.4, 21.99], [-2.82, 1.71, 23.37], [-0.01, 5.76, 24.03], [-1.41, 2.88, 23.77], [-2.74, 3.95, 24.44], [-7.38, 6.76, 36.35], [-6.67, 4.56, 34.82], [-5.96, 9.71, 33.14], [-6.67, 4.56, 31.44], [-5.98, 9.75, 29.78], [-6.7, 4.53, 28.12], [-5.78, 9.65, 26.34], [-4.55, 5.29, 36.35], [-3.84, 3.09, 34.82], [-3.13, 8.24, 33.14], [-3.84, 3.09, 31.44], [-3.12, 8.2, 29.77], [-3.88, 3.09, 28.04], [-3.42, 8.01, 26.51], [-1.71, 3.82, 36.35], [-1.0, 1.62, 34.82], [-0.29, 6.77, 33.14], [-1.0, 1.62, 31.44], [-0.29, 6.78, 29.76], [-1.04, 1.67, 28.14], [-0.21, 6.89, 26.5], [1.12, 2.35, 36.35], [-9.51, 6.03, 34.82], [2.54, 5.3, 33.14], [-9.51, 6.03, 31.44], [-8.78, 11.17, 29.73], [-9.52, 6.04, 27.95], [-8.82, 11.08, 26.38], [-5.97, 9.7, 36.35], [-5.26, 7.5, 34.82], [-7.38, 6.77, 33.14], [-5.25, 7.5, 31.44], [-7.45, 6.78, 29.74], [-5.28, 7.45, 28.23], [-7.05, 6.96, 26.45], [-3.13, 8.23, 36.35], [-2.42, 6.03, 34.82], [-4.55, 5.3, 33.14], [-2.42, 6.03, 31.44], [-4.57, 5.25, 29.78], [-2.47, 6.02, 28.02], [-4.84, 5.11, 26.3], [-0.3, 6.76, 36.35], [0.41, 4.56, 34.82], [-1.71, 3.83, 33.14], [0.41, 4.56, 31.44], [-1.73, 3.87, 29.76], [0.4, 4.65, 28.13], [-1.8, 4.0, 26.36], [2.54, 5.29, 36.35], [-8.09, 8.97, 34.82], [1.12, 2.36, 33.14], [-8.09, 8.97, 31.44], [1.12, 2.36, 29.72], [-8.1, 8.97, 28.04], [0.77, 2.46, 26.56]], "largest_force_eV_per_A": 0.06}, "notes_on_the_results": {"warnings": ["The joined cell has rearranged, moving an atom of Cu in CuAlO₂ by 1.6 Å, and another search could end elsewhere."]}, "run_times": ["structure search with the learned potential PET-MAD and D3 (216 atoms): 458 s on 16 vCPUs (AMD EPYC).", "r²SCAN+rVV10 potentials and edges of a bulk crystal in our DFT code (4 atoms): 5 s on 16 vCPUs (AMD EPYC).", "HSE06 band edges of a bulk crystal in our DFT code (4 atoms): 6 s on 16 vCPUs (AMD EPYC).", "r²SCAN+rVV10 relaxation of a slab in our DFT code, 2 runs (160 to 216 atoms): 193 to 2,012 s each on 16 vCPUs (AMD EPYC, Intel Xeon).", "r²SCAN+rVV10 single point of a slab in our DFT code (216 atoms): 453 s on 60 vCPUs (AMD EPYC).", "r²SCAN+rVV10 single point of a slab in our DFT code (160 atoms): 300 s on 16 vCPUs (AMD EPYC).", "r²SCAN+rVV10 relaxation of a slab in our DFT code (56 atoms): 554 s on 16 vCPUs (AMD EPYC).", "r²SCAN+rVV10 single point of a slab in our DFT code (56 atoms): 223 s on 16 vCPUs (AMD EPYC)."]}